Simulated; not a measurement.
{"reaction": "TiI4 + In(CH3)3 → Ti(CH3)I3 + In(CH3)2I", "what": "Exchange of ligands in the gas: I on Ti changes places with CH3 on the In of In(CH3)3.", "about": "One reaction of two uncharged molecules in the gas. The first is a precursor for atomic layer or chemical vapour deposition, a fragment of one or the product of its earlier exchanges, and the other a co-reactant, etchant, by-product or radical that it may meet. Such reactions run where doses overlap, and are only analogues of those on a surface. The reaction was listed by rule, so the same pair may react faster in another way, and its molecules may never have been made. Each is taken as a monomer, though some, such as BH3 and many of Al's, dimerise. Formulas show which atoms are joined, and no multiple bonds.", "method": {"program": "PySCF 2.15.1, in Gaussian basis sets with density fitting. Elements beyond Kr have scalar-relativistic core potentials, and lighter ones no relativity.", "search": "The learned potential OrbMol-v2 searched each molecule's shapes, conformers and spins. It sought the path from random guesses with the bonds half made, and by drawing the free molecules together, and followed each saddle down on both sides. Isomers of one complex are taken to interconvert freely.", "structures": "The lowest few forms of each molecule and the lowest path's saddles were relaxed in ωB97X-D3(BJ), in def2-TZVP with def2-SVP on C and H. So were that path's intermediates, and the reactants' complex and the deepest one where the potential binds them by over 34 kJ/mol, in one whole spin. That functional also gave the harmonic vibrations (by finite differences), the dipoles, the Mayer bond orders and the Hirshfeld charges, whose free atoms are spherical, spin-restricted Hartree–Fock ones.", "energies": "Single points on those structures in def2-TZVPD, with no counterpoise correction. ωB97M-V is the main method, and each molecule has the spin that is lowest in it. Open shells are unrestricted, and so is a singlet saddle, pair's complex or molecule with a partly filled d shell, where ωB97X-D3(BJ) finds that lower. Those states were tested for stability only in that functional, from which the others start. The d⁰ molecules of Cr, Ru and Os were tested too, unless a doubt says otherwise, but are taken as open shells only where all four functionals prefer that by 8 kJ/mol or more, since exact exchange favours it. Other singlet molecules are restricted and untested. r²SCAN has no exact exchange, and usually puts barriers too low. Spin–orbit coupling is left out, but for the levels of free O, OH and halogen atoms, which are from separate first-order PBE0 runs in our DFT code.", "CCSD(T)": "On restricted Hartree–Fock orbitals with a frozen core, in def2-TZVPP, plus MP2's change on going to def2-QZVPP. It isn't extrapolated to a complete basis. Transition metals' outer s and p shells, and the d shells of Ga to Br and In to I, are correlated in these valence bases with no counterpoise correction, which overbinds their saddles and complexes (by up to 26 kJ/mol, or 39%, in a few tests in MP2).", "thermal_terms": "Ideal gases at 1 bar, of rigid rotors with unscaled harmonic vibrations, each in one conformer. The entropy of modes under about 100 cm⁻¹ is damped by Grimme's formula. All the methods share these terms.", "rates": "Transition-state theory from the free reactants over each saddle, with Eckart's tunnelling. That is in series with their meeting, as hard spheres 5 Å across, and with the products' parting, by detailed balance with such a meeting (or for a single product, with its falling apart at kT/h). They're forward rates, in the limit of high pressure, with any complex in a steady state. An error of 10 kJ/mol changes one eightfold at 300 °C. The shared entropies' error can be tenfold too, and isn't in the spread."}, "known_errors": ["Against measurements on small molecules, ωB97M-V missed three of our five marks. Its reaction enthalpies are off by 7 kJ/mol on average (8%) in 27 cases with no transition metal, which passed, and by 20 (24%) in 14 with one, which missed. Its 16 rates of abstraction are off threefold on average, which passed. Its 12 other rates are off twentyfold, and their changes between like cases by 106%, which missed. The worst are its only two of transition metals: Ti(NMe2)4 with NH3 is ten million times too slow, for no known reason, and Fe(CO)4 with H2, which changes spin, 20,000 times too fast. Its 20 activation energies are off by 7 kJ/mol (42%), which missed. In that order CCSD(T), which lacks that Ti case, is off by 6%, 16%, elevenfold, eightfold and 21%. Four more cases have no calculated rate. Nearly all the rates are of silanes and germanes, and none is of Mo, W, Ru, Rh or Ir, nor of an exchange between centres, a silylation, an addition to an oxo or a transfer of O.", "In 47 random cases with a rate, most of them small, a separate search from other random starts gave one over ten times higher in 1 (2%), by 300,000 times, and over ten times lower in 2.", "DFT refines only the potential's lowest saddle for a stage, unless that fails. "], "molecules": {"TiI4": {"spin": "singlet", "reacting_bonds": ["Ti–I 2.49 Å, order 1.33"], "dipole_D": 0.0, "symmetry_number": 12}, "In(CH3)3": {"spin": "singlet", "reacting_bonds": ["In–C 2.15 Å, order 1.03"], "charges_e": ["In +0.60"], "dipole_D": 0.01, "symmetry_number": 6}, "Ti(CH3)I3": {"spin": "singlet", "reacting_bonds": ["Ti–C 2.01 Å, order 1.23"], "dipole_D": 1.44, "symmetry_number": 3}, "In(CH3)2I": {"spin": "singlet", "reacting_bonds": ["In–I 2.66 Å, order 0.98"], "charges_e": ["In +0.56"], "dipole_D": 3.48, "symmetry_number": 2}}, "reaction_enthalpy_at_298_K_kJ_mol": {"ωB97M-V": -40.9, "PBE0-D3(BJ)": -29.1, "r²SCAN-D4": -26.3, "CCSD(T)": -19.3, "range": "21.6 kJ/mol, 75% of their mean size", "signs": "agree"}, "of_which_zero_point_kJ_mol": 0.4, "reaction_entropy_at_298_K_J_mol_K": 11.6, "ωB97M-V_reaction_free_energy_at_1_bar_kJ_mol": {"100 °C": -45.9, "200 °C": -48.2, "300 °C": -50.7, "400 °C": -53.3}, "paths": [{"whole_spin": "singlet", "tries": 176, "path": "The lowest found. A lower one may exist.", "stages": [{"saddle_between": "the reactants' complex and an intermediate with both the old and the new bonds, by descents in DFT", "imaginary_mode_cm-1": "77i", "enthalpy_over_the_free_reactants_at_298_K_kJ_mol": {"ωB97M-V": 7.1, "PBE0-D3(BJ)": 3.5, "r²SCAN-D4": 11.0, "range": "7.5 kJ/mol, of values near zero", "signs": "agree"}, "of_which_zero_point_kJ_mol": 5.0, "entropy_at_298_K_J_mol_K": -187.6, "parting": ["Ti–I 2.56 Å, order 1.10", "In–C 2.19 Å, order 0.90"], "forming": ["Ti–C 3.09 Å, order 0.14", "In–I 2.96 Å, order 0.24"], "charge_on_the_first_reactants_atoms_e": 0.17, "structure_Å": "Ti 0.00 0.00 0.00; I 0.96 1.56 1.70; I -2.54 -0.33 -0.12; I 1.35 -1.95 -0.81; I 0.18 1.46 -2.02; In -2.02 -0.91 2.75; C -2.21 1.06 3.59; H -3.14 1.14 4.17; H -1.36 1.29 4.25; H -2.23 1.82 2.80; C -3.56 -2.41 2.92; H -4.56 -1.98 2.81; H -3.51 -2.89 3.91; H -3.42 -3.19 2.16; C -0.08 -1.88 2.45; H 0.83 -1.39 2.08; H 0.15 -2.10 3.51; H -0.20 -2.84 1.93"}], "lowest_complexes_found": [{"what": "the products' complex", "enthalpy_over_the_free_reactants_at_298_K_kJ_mol": {"ωB97M-V": -81.1, "PBE0-D3(BJ)": -74.5, "r²SCAN-D4": -53.1, "range": "28.0 kJ/mol, 40% of their mean size", "signs": "agree"}, "entropy_at_298_K_J_mol_K": -158.5, "parting": ["Ti–I 2.77 Å, order 0.71", "In–C 4.31 Å, order 0.00"], "forming": ["Ti–C 2.01 Å, order 1.26", "In–I 2.81 Å, order 0.54"], "other_bonds_between_the_two": ["I–In 2.83 Å, order 0.52"], "charge_on_the_first_reactants_atoms_e": -0.1}]}], "rates": {"°C": [100, 200, 300, 400], "log10_rate_constant_cm3_per_molecule_and_s": {"ωB97M-V": [-17.2, -16.8, -16.5, -16.3], "PBE0-D3(BJ)": [-16.7, -16.4, -16.2, -16.0], "r²SCAN-D4": [-17.8, -17.2, -16.9, -16.6], "range": [1.1, 0.8, 0.7, 0.6]}, "ωB97M-V_log10_chance_per_collision": [-7.5, -7.2, -6.9, -6.7], "ωB97M-V_limited_at_300_°C_by": "a saddle", "ωB97M-V_tunnelling_factor_at_the_highest_saddle": [1.0, 1.0, 1.0, 1.0]}, "doubts": ["Some of these results are doubtful; see the notes after them."], "notes_on_the_results": {"doubts": ["TiI4 didn't converge in PW6B95-D3(BJ).", "In DFT the singlet path stops at an intermediate, and the rest of the way wasn't followed, so a higher saddle may have been missed."]}, "run_times": ["search over shapes, conformers and spins, with the learned potential OrbMol-v2, 4 runs (5 to 13 atoms): 17 to 22 s each on 4 vCPUs (AMD EPYC).", "ωB97X-D3(BJ) relaxations and vibrations, and single points in four functionals, in PySCF, 3 runs (5 to 10 atoms): 208 to 1,523 s each on 8 vCPUs (AMD EPYC, Intel Xeon).", "ωB97X-D3(BJ) relaxations and vibrations, and single points in four functionals, in PySCF (13 atoms): 356 s on 4 vCPUs (AMD EPYC).", "search for a reaction's path, with the learned potential OrbMol-v2, 2 runs (18 atoms): 836 to 909 s each on 16 vCPUs (AMD EPYC).", "ωB97X-D3(BJ) saddle search and vibrations, and single points in four functionals, in PySCF (18 atoms): 11,983 s on 16 vCPUs (Intel Xeon).", "ωB97X-D3(BJ) relaxation of a complex, its vibrations, and single points in four functionals, in PySCF (18 atoms): 4,472 s on 16 vCPUs (AMD EPYC).", "CCSD(T) in a triple-zeta basis, and MP2 in that and a quadruple-zeta one, in PySCF, 3 runs (5 to 10 atoms): 431 to 2,501 s each on 16 vCPUs (AMD EPYC, Intel Xeon).", "CCSD(T) in a triple-zeta basis, and MP2 in that and a quadruple-zeta one, in PySCF (13 atoms): 517 s on 8 vCPUs (AMD EPYC)."]}